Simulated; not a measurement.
{"film": "amorphous In–Ga–Zn oxide (In:Ga:Zn = 1:1:4)", "defect": "one added O", "method": "Plane-wave PAW DFT in our DFT code, at the one k-point (¼, ¼, ¼) and at the film's own fixed lattice. r²SCAN found the structures, with the middle of a smooth cutoff at 330 eV in the searches and then at 540 eV. HSE06, DD-PBE0 and HISS are single points at those structures, at 510 eV. DD-PBE0 has 1/ε∞ = 0.272 of exact exchange, by the film's calculated ε∞, and HISS is a double range-separated hybrid. An even number of electrons was relaxed without spin, and then tested for a lower magnetic state in r²SCAN, but in the hybrids only at a peroxide's saddles with a narrow gap. \"HSE06, relaxed\" is no single point, but has each structure converged again in HSE06. At each charge DFT relaxed starting structures about the site. Where a first round of those gave a form of the wanted sort, with an even number of electrons, a learned potential proposed more. The lowest form of that sort was taken, which needn't be the lowest in the cell. Where hops were searched, it then settled, step by step, into any lower minimum that it reaches with its charge kept, either over less than 0.2 eV or, if that minimum is no hop away, by a way no higher than its lowest hop. The film wasn't annealed about it. At −2 the added O is an oxide ion like the rest, and is taken to be the one that is left over when all O are matched to the perfect film's sites by the least movement. At 0 two O are bonded, as a peroxide. The first starts lay within about 3.5 Å of the chosen O, and were followed wherever they relaxed to. The charge −1, which has one hole within 4.2 Å of the added O, was searched from their forms. A single hole counts as trapped if two atoms have at least 0.45 of its spin in r²SCAN, by Hirshfeld's moments. r²SCAN tends to spread a hole, and to distort the film too little about it. It may find none where a hybrid would, and the hybrids' single points may bind one too weakly. That, or a missed form, would make the correlation energy U too low. So a hole was also relaxed in HSE06 directly, with the metals pushed back from one O near the defect, and the spin set there. It began from r²SCAN's lowest minimum, or from the form with no hole, and r²SCAN's starts may include its result. In \"HSE06, relaxed\", levels and comparisons between sites take the lower of the two forms, unless that hole went over 4.2 Å away. Where it's over 0.1 eV the lower, those comparisons leave out the other methods' values that involve this charge, as a film's means always do. They leave out those values in every method where HSE06's hole didn't stay at the defect, and r²SCAN's lies over 0.2 eV above one that spread or went elsewhere. A hop moves the defect by over 1.5 Å, or changes which anions are bonded to each other. It keeps its charge all the way, and in r²SCAN has a barrier back of at least 0.15 eV. Ways on which the charge leaves for a band weren't aimed at, and don't count. An oxide ion often moves by pushing on the next, so any O within 3 Å of it may make that move. But where the spare's own place moves no more than 1.5 Å, it's called a rearrangement, and isn't ranked among the ion's hops. A peroxide's paths were searched without spin, so a lower one on which its two holes part would be missed. A hop's barrier is r²SCAN's highest saddle over the start, with no zero-point energy or correction for images. Where it has several, those within 0.1 eV of that one were tested too, and some lower ones, as where its prefactor is large. So was every saddle at which a peroxide's bond is over 1.6 Å long, or shared with a third O, as the hybrids raise those. Its rate adds the waiting time over any of them that lengthens the wait by a quarter or more in some method. An untested one may still be the slowest. A rate is along that one way, and counts no time in any minimum but the start. A hop's end may fall further. A single hop may be undone, so these aren't the activation energies of diffusion. Rates are from harmonic transition-state theory with quantum modes and no thermal expansion, times Skodje and Truhlar's tunnelling factor for a parabolic barrier. A prefactor is one saddle's rate divided by exp(−barrier/kT), so it includes the zero-point energy, which the barrier leaves out. Every method's rate has r²SCAN's prefactor, in which any other mode within 15 cm⁻¹ of zero counts as 15. A hop is a site's lowest of its sort in r²SCAN, even where the defect would sooner ionise. A site has no value where none of that sort was converged, and may have none where its search suggests a lower one, so those that have one needn't be typical. Nor has it one in a method in which the hop is shallow, with a filled level at its start or a counted saddle over the conduction edge or within 0.3 eV of it. Of a site's hops that end with the same sort of bonds among anions, only the lowest counts, and none does where a lower way was left unjoined. Two sites that lead to one form and hop count once. Each quantity is over the sites that have it in all the methods shown, if there are at least four, and a method that lacks over a fifth of its sites isn't shown. Any groups are by the metals about the defect's anion at the start.", "film's_making": "The film is modelled by 6 cubic, periodic and stoichiometric cells of 156 atoms, with no surface and no hydrogen of their own. A learned potential cooled each from a melt, at 10 K/ps from 1,900 to 700 K, at no pressure. 2 more of this film's cells were dropped for beginning to crystallise. r²SCAN relaxed the cells to zero pressure, though a cube keeps a shear stress of about 1 GPa, and aged them: it put a vacancy (neutral, and +2) or a proton at each O, or a hydride beside each metal atom, relaxed, undid that and relaxed again, and kept any form that was over 0.04 eV lower with no O–O or metal–metal bond. A wider search can still find lower ones. A sputtered or ALD film isn't made so, and its structure may differ.", "known_errors": {"hops": "At 14 sites of seven such defects in two compositions, r²SCAN's search was repeated with about twice the starts and paths. Two, of F and Cl in an O's place, found lower starts and hadn't ended. Of the others' 14 lowest barriers, eight stayed within 0.05 eV, and six fell, by 3 to 23%, so a lower hop is often missed. Converged again in cells four times as large, in r²SCAN at the lower cutoff, 13 barriers moved by 0.06 eV (root mean square; 4% of their mean), and one of them by about 20%. Another, which moves 26 atoms, didn't converge there. At the same structures, 94 r²SCAN barriers, none of them O₂'s, differed in VASP by 0.05 eV (root mean square; 4% of their mean), and the oxide ion's by 9%. Against the RPA at the same structures, 131 barriers of F, Cl, N₂ and the oxide ion differed by 8% in r²SCAN, 4% in HSE06, 5% in DD-PBE0 and 14% in HISS (root mean squares, over their mean of 1.3 eV). But 31 of a peroxide were on average 5% under the RPA's in r²SCAN, and 28% over it in HSE06, 33% in DD-PBE0 and 55% in HISS. These defects' prefactors weren't tested, and nor was the harmonic approximation."}, "lab_check": {"hops": "We know of no measured barrier or rate that is surely this defect's, so these values are unchecked."}, "density_g/cm³": 5.7, "sites": "12 in 6 cells, each an O that was chosen at random, apart from its cell's others", "sites_at_which_a_hop_was_found,_by_charge": {"−2": 12, "0": 12}, "the barrier of the lowest hop found at charge −2 (the spare oxide ion moves on), in eV": {"sites": 10, "mean": {"r²SCAN": 0.73, "HSE06": 0.74, "DD-PBE0": 0.74, "HISS": 0.73, "HSE06, relaxed": 0.75}, "standard_deviation": {"r²SCAN": 0.24, "HSE06": 0.27, "DD-PBE0": 0.27, "HISS": 0.29, "HSE06, relaxed": 0.27}, "least": {"r²SCAN": 0.4, "HSE06": 0.38, "DD-PBE0": 0.37, "HISS": 0.39, "HSE06, relaxed": 0.4}, "most": {"r²SCAN": 1.09, "HSE06": 1.07, "DD-PBE0": 1.04, "HISS": 1.19, "HSE06, relaxed": 1.07}}, "log10 of the rate per second of the lowest hop found at charge −2 (the spare oxide ion moves on), at 100 °C": {"sites": 10, "mean": {"r²SCAN": 3.1, "HSE06": 2.8, "DD-PBE0": 2.9, "HISS": 2.9, "HSE06, relaxed": 2.7}, "standard_deviation": {"r²SCAN": 3.2, "HSE06": 3.5, "DD-PBE0": 3.5, "HISS": 3.7, "HSE06, relaxed": 3.5}}, "log10 of the rate per second of the lowest hop found at charge −2 (the spare oxide ion moves on), at 250 °C": {"sites": 10, "mean": {"r²SCAN": 5.9, "HSE06": 5.7, "DD-PBE0": 5.8, "HISS": 5.8, "HSE06, relaxed": 5.7}, "standard_deviation": {"r²SCAN": 2.3, "HSE06": 2.5, "DD-PBE0": 2.5, "HISS": 2.6, "HSE06, relaxed": 2.5}}, "log10 of the rate per second of the lowest hop found at charge −2 (the spare oxide ion moves on), at 400 °C": {"sites": 10, "mean": {"r²SCAN": 7.5, "HSE06": 7.4, "DD-PBE0": 7.4, "HISS": 7.4, "HSE06, relaxed": 7.3}, "standard_deviation": {"r²SCAN": 1.8, "HSE06": 2.0, "DD-PBE0": 1.9, "HISS": 2.0, "HSE06, relaxed": 1.9}}, "the barrier of the lowest hop found at charge 0 (the O–O bond passes to another pair of O), in eV": {"sites": 12, "mean": {"r²SCAN": 1.0, "HSE06": 1.4, "DD-PBE0": 1.46, "HISS": 1.71, "HSE06, relaxed": 1.39}, "standard_deviation": {"r²SCAN": 0.27, "HSE06": 0.35, "DD-PBE0": 0.36, "HSE06, relaxed": 0.34}, "least": {"r²SCAN": 0.53}, "most": {"r²SCAN": 1.4, "HSE06": 1.91, "DD-PBE0": 2.0, "HISS": 2.39, "HSE06, relaxed": 1.88}, "note": "At 12 of them, in some method and with electrons at the conduction edge, the defect may sooner change its charge."}, "log10 of the rate per second of the lowest hop found at charge 0 (the O–O bond passes to another pair of O), at 100 °C": {"sites": 12, "mean": {"r²SCAN": 0.1, "HSE06": -5.6, "DD-PBE0": -6.4, "HISS": -10.0, "HSE06, relaxed": -5.4}, "standard_deviation": {"r²SCAN": 3.1, "HSE06": 3.5, "DD-PBE0": 3.6, "HISS": 4.4, "HSE06, relaxed": 3.5}}, "log10 of the rate per second of the lowest hop found at charge 0 (the O–O bond passes to another pair of O), at 250 °C": {"sites": 12, "mean": {"r²SCAN": 3.9, "HSE06": -0.2, "DD-PBE0": -0.8, "HISS": -3.4, "HSE06, relaxed": -0.1}, "standard_deviation": {"r²SCAN": 2.0, "HSE06": 2.4, "DD-PBE0": 2.4, "HISS": 3.0, "HSE06, relaxed": 2.3}}, "log10 of the rate per second of the lowest hop found at charge 0 (the O–O bond passes to another pair of O), at 400 °C": {"sites": 12, "mean": {"r²SCAN": 6.0, "HSE06": 2.8, "DD-PBE0": 2.4, "HISS": 0.4, "HSE06, relaxed": 2.9}, "standard_deviation": {"r²SCAN": 1.5, "HSE06": 1.7, "DD-PBE0": 1.8, "HISS": 2.2, "HSE06, relaxed": 1.7}}}